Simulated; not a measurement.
{"formula": "CaGa2As2", "space_group": "P6_3/mmc", "property": "effective masses", "method": {"name": "r²SCAN without spin–orbit coupling or phonons, as the bare bands' conductivity masses, averaged over each edge's carriers at 300 K", "program": "The DFT code and BoltzTraP2 26.3.1"}, "notes": ["A carrier's mass is the harmonic mean over directions.", "The distance to the next band is the least at one k-point, among the states within 0.1 eV of the edge."], "caution": "Some of these results are doubtful; see the notes after them.", "structure": {"cell": {"a": 3.975, "c": 16.729}, "sites": [["Ca", "2a", 0, 0, 0], ["Ga", "4f", "1/3", "2/3", 0.1769], ["As", "4f", "1/3", "2/3", 0.6153]], "relaxed_in": "r²SCAN", "starting_structure": "a guess, made by putting other elements into another crystal's structure, and relaxing or resizing it with learned potentials"}, "values": {"electron_mass_mₑ": 0.25, "electron_masses_by_direction_mₑ": {"in the ab plane": 0.27, "along c": 0.21}, "electron_density_of_states_mass_mₑ": 0.52, "effective_density_of_conduction_states_at_300_K_per_cm3": 9.4e+18, "conduction_bottom_at": "M", "distance_to_the_next_conduction_band_eV": 0.16, "hole_mass_mₑ": 0.13, "hole_masses_by_direction_mₑ": {"in the ab plane": 0.39, "along c": 0.057}, "hole_density_of_states_mass_mₑ": 0.19, "effective_density_of_valence_states_at_300_K_per_cm3": 2e+18, "valence_top_at": "Γ", "distance_to_the_next_valence_band_eV": 1.16}, "ground_state": {"method": "r²SCAN", "program": "dft", "energy_above_hull_meV_per_atom": 0, "magnetic_order": "none"}, "notes_on_the_results": {"notes": ["The gap of these bands, 0.27 eV, is well under HSE06's with spin–orbit coupling, 0.46, so a light band's mass is probably too light.", "The remaining notes are on the crystal's structure and ground state.", "In r²SCAN, a gap as narrow as this crystal's is often half the real one, or less."], "on_the_method": {"known_error": "These bands' gap is far from HSE06's, which our tests don't cover, and a light band's mass can then be off by a factor of two or more."}}, "run_times": {"this_property": ["r²SCAN single point with band energies, 2 runs (10 atoms, 128 k-points): 15 s (bands at 32 k-points) and 27 s (bands at 75 k-points) on 4 vCPUs (AMD EPYC).", "r²SCAN single point with band energies, 4 runs (10 atoms, 128 k-points): from 9 s (bands at 112 k-points) to 22 s (bands at 320 k-points) on 16 vCPUs (AMD EPYC), summing to 57 s.", "BoltzTraP2, band interpolation and Boltzmann transport (10 atoms, 4 bands, 327 irreducible k-points): 26 s on 4 vCPUs (Intel Xeon).", "Together these used 20 vCPU-minutes."]}}